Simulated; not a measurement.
{"series": "Single impacts of Ar at 25 eV on bare Si(100), with buckled dimers (p(2×2)), after adding 8.5 F per nm², along the normal", "what_changes": "the aim", "about": "These values are gathered from the members' own records, and the series may have further members that aren't given here. A pair of members is compared in the methods that have both. The methods disagree on it if two put it in opposite orders, each by more than any stated margin, and it's otherwise too close to tell if one is within that margin. Signs are counted likewise. A percentage is null where the mean size is within the margin. Agreement between methods doesn't show that they're right.", "quantities": [{"quantity": "the share of its energy that the projectile takes away, in %", "methods_and_checks": ["Each value is from one trajectory of a neutral atom into a slab at rest, by Born–Oppenheimer dynamics in VASP in the functional that is named. It hasn't been checked against measurements. The periodic cells are small, which can change what leaves and the damage. Such cells were tested against much larger ones with Ar, on a learned potential. Where either cell lost an atom off its top, both lost as many in about 70%. The counts of broken bonds differed by 28% of their mean. Bonds are judged by distance."], "members": [{"member": "a point 0.1 Å from the highest Si atom", "note": "In r²SCAN: The Ar is reflected, and keeps 0.27 eV (1.1% of its energy). Nothing else leaves within 539 fs. Once relaxed, atoms of the slab that have moved by over 1 Å: 2 F (the deepest began 0.5 Å above the host's top), of which 1 took a like atom's place (1 with no change of bonds, as when a group turns). The furthest move is 7.03 Å. Bonds between its remaining atoms that are broken: 1 Si–F and 1 Si–Si. New ones: 2 Si–F (1.76 Å).", "r²SCAN": 1.1}, {"member": "point 1 of an evenly scattered sequence", "note": "In r²SCAN: The Ar is reflected, and keeps 0.24 eV (0.9% of its energy). Nothing else leaves within 517 fs. Once relaxed, atoms of the slab that have moved by over 1 Å: 2 Si and 1 F (the deepest began 5.4 Å beneath the host's top). The furthest move is 5.84 Å. Bonds between its remaining atoms that are broken: 2 Si–Si and 1 Si–F. New ones: 2 Si–Si and 1 Si–F (1.87 to 2.51 Å).", "r²SCAN": 0.9}]}, {"quantity": "the projectile's greatest depth beneath the host's highest atom, in Å", "methods_and_checks": ["Each value is from one trajectory of a neutral atom into a slab at rest, by Born–Oppenheimer dynamics in VASP in the functional that is named. It hasn't been checked against measurements."], "members": [{"member": "a point 0.1 Å from the highest Si atom", "r²SCAN": -1.28}, {"member": "point 1 of an evenly scattered sequence", "r²SCAN": -0.89}]}, {"quantity": "the greatest kinetic energy of any of the slab's atoms, in eV", "methods_and_checks": ["Each value is from one trajectory of a neutral atom into a slab at rest, by Born–Oppenheimer dynamics in VASP in the functional that is named. It hasn't been checked against measurements."], "members": [{"member": "a point 0.1 Å from the highest Si atom", "r²SCAN": 13.19}, {"member": "point 1 of an evenly scattered sequence", "r²SCAN": 12.7}]}, {"quantity": "the potential energy at the step with the greatest force on the projectile, in eV", "methods_and_checks": ["Single points in VASP on structures from one r²SCAN trajectory for each member, counted from the slab at rest and the projectile far away. All the methods share those structures, and what an impact leaves is partly chance, so their agreement doesn't make a jump between members a trend. No such energy has been checked against a measurement."], "members": [{"member": "a point 0.1 Å from the highest Si atom", "r²SCAN": 7.52, "r²SCAN+rVV10": 7.41, "PBEsol": 7.11, "RPBE": 7.86}, {"member": "point 1 of an evenly scattered sequence", "r²SCAN": 7.37, "r²SCAN+rVV10": 7.27, "PBEsol": 6.98, "RPBE": 7.71}], "agreement": {"margin": 0.2, "all methods": {"on_each_member's_sign": {"agree": 2, "disagree": 0}, "on_each_pair's_order": {"agree": 0, "disagree": 0, "too_close_to_tell": 1}}, "r²SCAN+rVV10 against r²SCAN": {"on_each_member's_sign": {"agree": 2, "disagree": 0}, "on_each_pair's_order": {"agree": 0, "disagree": 0, "too_close_to_tell": 1}, "mean_difference": -0.105, "mean_absolute_difference_as_percent_of_the_mean_size": 1.4, "mean_absolute_difference_in_changes_between_members_as_percent_of_their_mean_size": null}, "PBEsol against r²SCAN": {"on_each_member's_sign": {"agree": 2, "disagree": 0}, "on_each_pair's_order": {"agree": 0, "disagree": 0, "too_close_to_tell": 1}, "mean_difference": -0.4, "mean_absolute_difference_as_percent_of_the_mean_size": 5.4, "mean_absolute_difference_in_changes_between_members_as_percent_of_their_mean_size": null}, "RPBE against r²SCAN": {"on_each_member's_sign": {"agree": 2, "disagree": 0}, "on_each_pair's_order": {"agree": 0, "disagree": 0, "too_close_to_tell": 1}, "mean_difference": 0.34, "mean_absolute_difference_as_percent_of_the_mean_size": 4.6, "mean_absolute_difference_in_changes_between_members_as_percent_of_their_mean_size": null}}}, {"quantity": "the lasting energy of the relaxed slab and of all that left it, in eV", "methods_and_checks": ["Single points in VASP on structures from one r²SCAN trajectory for each member, counted from the slab at rest and the projectile far away. All the methods share those structures, and what an impact leaves is partly chance, so their agreement doesn't make a jump between members a trend. No such energy has been checked against a measurement. The periodic cells are small, which can change what leaves and the damage. Such cells were tested against much larger ones with Ar, on a learned potential. Where either cell lost an atom off its top, both lost as many in about 70%. The counts of broken bonds differed by 28% of their mean. Bonds are judged by distance."], "members": [{"member": "a point 0.1 Å from the highest Si atom", "note": "One k-point couples the damage to its periodic images, so each method's value includes +0.21 eV, by which a shifted 2×2 mesh changes r²SCAN's on the same structures.", "r²SCAN": 3.56, "r²SCAN+rVV10": 3.55, "PBEsol": 3.14, "RPBE": 3.26}, {"member": "point 1 of an evenly scattered sequence", "note": "One k-point couples the damage to its periodic images, so each method's value includes +0.23 eV, by which a shifted 2×2 mesh changes r²SCAN's on the same structures.", "r²SCAN": 6.56, "r²SCAN+rVV10": 6.5, "PBEsol": 5.59, "RPBE": 6.06}], "agreement": {"margin": 0.3, "all methods": {"on_each_member's_sign": {"agree": 2, "disagree": 0}, "on_each_pair's_order": {"agree": 1, "disagree": 0}}, "r²SCAN+rVV10 against r²SCAN": {"on_each_member's_sign": {"agree": 2, "disagree": 0}, "on_each_pair's_order": {"agree": 1, "disagree": 0}, "mean_difference": -0.035, "mean_absolute_difference_as_percent_of_the_mean_size": 0.7, "mean_absolute_difference_in_changes_between_members_as_percent_of_their_mean_size": 1.7}, "PBEsol against r²SCAN": {"on_each_member's_sign": {"agree": 2, "disagree": 0}, "on_each_pair's_order": {"agree": 1, "disagree": 0}, "mean_difference": -0.695, "mean_absolute_difference_as_percent_of_the_mean_size": 13.7, "mean_absolute_difference_in_changes_between_members_as_percent_of_their_mean_size": 18.3}, "RPBE against r²SCAN": {"on_each_member's_sign": {"agree": 2, "disagree": 0}, "on_each_pair's_order": {"agree": 1, "disagree": 0}, "mean_difference": -0.4, "mean_absolute_difference_as_percent_of_the_mean_size": 7.9, "mean_absolute_difference_in_changes_between_members_as_percent_of_their_mean_size": 6.7}}}]}